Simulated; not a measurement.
{"series": "Pairs of an interstitial H with a defect on a site of O in polar orthorhombic HfO2, at the charge -3", "what_changes": "the partner", "about": "These values are gathered from the members' own records, and the series may have further members that aren't given here. A pair of members is compared in the methods that have both. The methods disagree on it if two put it in opposite orders, each by more than any stated margin, and it's otherwise too close to tell if one is within that margin. Signs are counted likewise. A percentage is null where the mean size is within the margin. Agreement between methods doesn't show that they're right.", "quantities": [{"quantity": "the relaxation volume with the Fermi level tied to the valence band's edge, in Å³", "methods_and_checks": ["Plane-wave PAW DFT, from supercells' stresses, with each method on its own lattice. Against measurements, and as a share of their mean size, HSE06 missed the volumes of 12 dopants in Si, Ge, GaAs and diamond by 20% on average, the pressure shifts of 16 levels in Si, Ge, GaAs and InP by 19%, and the traceless dipoles of 6 defects in Si and diamond by 26%, with every clear sign right. Most of those levels' shifts are largely the band's own. No other host was checked, and so no oxide or nitride."], "members": [{"member": "C on a site of O", "HSE06": 12.1, "DD-r²SCAN": 12.3, "r²SCAN": 12.2}, {"member": "a vacancy of O", "HSE06": 7.0, "DD-r²SCAN": 7.4, "r²SCAN": 7.5}], "agreement": {"margin": 0.7, "all methods": {"on_each_member's_sign": {"agree": 2, "disagree": 0}, "on_each_pair's_order": {"agree": 1, "disagree": 0}}, "DD-r²SCAN against HSE06": {"on_each_member's_sign": {"agree": 2, "disagree": 0}, "on_each_pair's_order": {"agree": 1, "disagree": 0}, "mean_difference": 0.3, "mean_absolute_difference_as_percent_of_the_mean_size": 3.1, "mean_absolute_difference_in_changes_between_members_as_percent_of_their_mean_size": 3.9}, "r²SCAN against HSE06": {"on_each_member's_sign": {"agree": 2, "disagree": 0}, "on_each_pair's_order": {"agree": 1, "disagree": 0}, "mean_difference": 0.3, "mean_absolute_difference_as_percent_of_the_mean_size": 3.1, "mean_absolute_difference_in_changes_between_members_as_percent_of_their_mean_size": 7.8}}}]}